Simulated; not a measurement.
{"formula": "SrNi4Au8", "space_group": "I4/mmm", "property": "magnetic ground state among collinear orders", "method": {"name": "r²SCAN", "program": "dft", "known_error": "On metals of V to Ni other than oxides and halides in our tests, it told rightly whether a magnet has a net moment or is an antiferromagnet in 82 of 96, made strong magnets' net moments 14% too large on average, and gave moments to 13 of 22 that have no magnetic order. Its competing phases and elements may have used any of our builds. Put on one zero, their energies agreed within 0.13 meV per atom in nine of ten, but about one magnetic run in fifty ended in another state."}, "notes": ["The moments are spins alone, and a site's is that within a sphere whose radius is about 0.4 of its atom's shortest bond.", "The values with spin–orbit coupling rest on a further run, with no atom moved and the spins started along c. All the others leave it out.", "Plain r²SCAN's moments in the antiferromagnetic metals that we tested were about right where the measured ones are large, but 1 to 2 μB too high where those are about 2 μB or less. Plain r²SCAN also gives moments, small or large, to many metals that have no magnetic order."], "caution": "Some of these results are doubtful; see the notes after them.", "structure": {"cell": {"a": 9.103, "c": 5.231}, "sites": [["Sr", "2a", 0, 0, 0], ["Ni", "8f", 0.25, 0.25, 0.25], ["Au", "8i", 0.3381, 0, 0], ["Au", "8j", 0.2773, 0.5, 0]], "relaxed_in": "r²SCAN", "starting_structure": "a guess, made by putting other elements into a known structure and scaling its cell"}, "values": {"magnetic_order": "antiferromagnetic", "kind_of_order_is_decided_in_this_method": true, "net_moment_μB_per_formula_unit": 0.0, "site_moments_μB": {"Ni": [0.67, -0.67]}, "with_spin_orbit": {"sizes_of_spin_moments_μB": {"Ni": 0.69}}, "without_it_on_the_same_k_points": {"sizes_of_spin_moments_μB": {"Ni": 0.69}}, "list_of_orders": [{"order": "the ground state's order (spins opposed in none of the Ni–Ni pairs at 2.61 Å, half at 4.54 Å and 2/5 at 5.23 Å)", "energy_meV_per_magnetic_atom": -4.7}, {"order": "spins opposed in none of the Ni–Ni pairs at 2.61 Å, all at 4.54 Å and 4/5 at 5.23 Å", "energy_meV_per_magnetic_atom": -4.2}, {"order": "parallel spins (0.3 μB on Ni)", "energy_meV_per_magnetic_atom": 0}, {"order": "spins opposed in all of the Ni–Ni pairs at 4.54 Å and 2/3 at 5.23 Å (0.5 μB on only half of the Ni)", "energy_meV_per_magnetic_atom": 2.5}, {"order": "spins opposed in all of the Ni–Ni pairs at 2.61 Å, none at 4.54 Å and 4/5 at 5.23 Å (0.4 μB on Ni)", "energy_meV_per_magnetic_atom": 3.7}]}, "ground_state": {"method": "r²SCAN", "program": "dft", "energy_above_hull_meV_per_atom": 72}, "notes_on_the_results": {"notes": ["By their coarse meshes of k-points, the list's energies can be several meV off.", "Spins are parallel out to 2.62 Å, and opposed in half of the Ni–Ni pairs at 4.55 Å and in none at 5.23 Å. The spins form alternating (100) layers, 4.6 Å apart. DFT often gives a metal weak moments that the real one lacks, so this one's may not be real.", "This is the lowest state found from nine collinear starts. The list's distances and energies, per Ni, are from rougher runs with fewer k-points, on the structure relaxed from parallel spins. With the two compared states relaxed and with the full k-points, this state lies 9.6 meV per Ni below parallel spins. The list leaves out the state without moments, which lies at +5.2."]}}